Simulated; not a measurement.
{"property": "nucleation of a metal on a surface: a small cluster, flat against heaped", "metal": "W", "atoms": 3, "substrate": "Rh(111)", "series": ["W clusters on Rh(111), by the number of atoms", "Clusters of 3 atoms on Rh(111), by the metal", "Clusters of 3 W atoms, by the substrate"], "slab": "The slab was cut from the bulk crystal, and its lowest 32 atoms are held. Its cell has 64 atoms.", "method": "Plane-wave PAW DFT, with a dipole correction, a 3×3 k-mesh and 0.15 eV of Gaussian smearing, from which the energies are extrapolated to none. PBEsol (cutoff 420 eV) chose the structures. r²SCAN+rVV10 (450 eV) and RPBE (420 eV) relaxed those again wherever they give a value, with no wider search. Each of these has its own lattice constant. In the DFT code each final energy had a search for lower electronic states with collinear spins, which doesn't try every magnetic order. There is no spin–orbit, zero-point or thermal term, and no vibrations were calculated. The free atom is in each method's lowest state, which needn't be the real atom's.", "search": "The learned potentials PET-MAD-S v1.6.0 and PET-OMat-S v1.0.0 (with D3) relaxed 200 random, grown and altered starts, and any that split or came within 4.3 Å of its periodic image was dropped. PBEsol at 420 eV on a 2×2 k-mesh shifted off Γ began to relax 6 of their low structures, and went on with 1, of which 1 had the full settings. A potential also chose some of the relaxations' steps, but every structure here ends on DFT's own forces (at most 0.06 eV/Å, or 0.08 in the other relaxed methods).", "definitions": "A cluster is heaped if an atom sits on top of others, or stands over 1.2 Å above one and clearly further from the slab, so an upright one counts. Any other is called flat, and can be tilted, puckered or even three-dimensional. Either may be a saddle. One under which a bond of the slab has parted counts apart, as reacted. Reactions, alloying and defects weren't searched for. But for their difference, the energies are of the lower of flat and heaped, and a positive binding is a gain.", "known_errors": "This method missed our own marks against measurements. In r²SCAN+rVV10, dimers' binding on metals had a median error of 47% (0.09 eV; always guessing the measured median gives 34%), too strong in 6 of 14, with the right sign in 10 of 11 changes over 0.1 eV. Lone atoms' binding, nearly all on metals, had a median error of 26% (0.53 eV; always guessing the measured median gives 15%), too strong in 21 of 26, with the right sign in 48 of 62 changes over 0.1 eV. Whether the flat cluster of six is the lower gave the observed wetting in 50 of 59 pairs, and wrongly said 'wets' in 9 and 'does not wet' in 0, while guessing that metals alone are wetted gets 50. No nitride, silica or passivated face was among these. A search of twice the effort from another seed, on 25 random pairs of this sort, ended over 0.1 eV lower for 8 of 129 structures and as much higher for 1 (by at most 1.2 eV, or 11% of that one's binding against free atoms). It found 6 forms that the first hadn't, and missed 3. With a denser mesh (and a metal one layer thicker) or a wider sheet, the binding per atom of 12 clusters of four against free atoms moved by at most 0.09 eV (2%). Heaped less flat moved by at most 0.11 eV (10% of its mean size), but for one case whose new search missed the lowest heap, by 2.0 eV.", "doubts": ["Some of these results are doubtful; see the notes after them."], "energies_eV": {"binding per atom, against lone adatoms": {"PBEsol": 0.28, "r²SCAN+rVV10": 0.28, "RPBE": 0.22}, "binding of the last atom, against a lone adatom": {"PBEsol": 1.06, "r²SCAN+rVV10": 1.02, "RPBE": 0.92}, "energy per atom over the bulk metal": {"PBEsol": 1.6, "r²SCAN+rVV10": 1.7, "RPBE": 1.53}, "binding per atom, against free atoms": {"PBEsol": 7.54, "r²SCAN+rVV10": 6.65, "RPBE": 6.13}}, "agreement_on_the_sign": {"binding per atom, against lone adatoms": "all 3 methods agree"}, "forms_not_found": {"heaped": "The potentials' search gave no heaped structure, so DFT tried none."}, "structures_in_PBEsol": {"surface_cell_ang": [[10.69, 0.0], [5.35, 9.26]], "flat": {"shape": "planar", "raised_atoms": 0, "distances_between_neighbours_ang": [2.49, 2.49, 2.49], "each_atom's_nearest_in_the_slab_ang": ["Rh 2.47, Rh 2.47, Rh 2.59", "Rh 2.47, Rh 2.47, Rh 2.59", "Rh 2.47, Rh 2.47, Rh 2.59"], "heights_over_the_clean_slab's_highest_atom_but_H_ang": [2.02, 2.02, 2.02], "largest_move_of_a_slab_atom_but_H_ang": 0.1, "bader_charge_e": 1.37, "atoms'_Hirshfeld_moments_muB": [0.0, 0.0, 0.0], "moment_of_the_cell_muB": 0.0, "work_function_eV": 4.06, "binding_within_the_cluster_lifted_off_and_frozen_eV": 9.74, "binding_of_that_frozen_cluster_to_the_slab_eV": 12.89, "distance_to_its_periodic_image_ang": 8.2, "atoms_from_its_middle_ang": ["W -1.25 0.72 0.00", "W 1.25 0.72 0.00", "W 0.00 -1.44 0.00"], "nearest_slab_atoms_ang": ["Rh -1.38 -0.80 -1.95", "Rh 0.00 1.60 -1.95", "Rh 1.39 -0.80 -1.95", "Rh -2.72 1.57 -1.95", "Rh 0.00 -3.15 -1.95", "Rh 2.72 1.57 -1.95"]}}, "lone_adatom": {"binding_against_the_free_atom_eV": {"PBEsol": 7.27, "r²SCAN+rVV10": 6.37, "RPBE": 5.91}, "in_PBEsol": {"each_atom's_nearest_in_the_slab_ang": ["Rh 2.28, Rh 2.28, Rh 2.29"], "heights_over_the_clean_slab's_highest_atom_but_H_ang": [1.66], "largest_move_of_a_slab_atom_but_H_ang": 0.17, "bader_charge_e": 0.74, "atoms'_Hirshfeld_moments_muB": [0.0], "moment_of_the_cell_muB": 0.0, "work_function_eV": 4.52}}, "free_atom's_unpaired_electrons": {"PBEsol": 6.0, "r²SCAN+rVV10": 6.0, "RPBE": 6.0}, "bulk_metal_cohesive_energy_eV": {"PBEsol": 9.14, "r²SCAN+rVV10": 8.35, "RPBE": 7.65}, "clean_slab_in_PBEsol": {"work_function_eV": 5.29}, "other_runs": "Those of the lone adatom, the clean slab and the other references are in this pair's record of two atoms, and each smaller cluster's in its own.", "notes_on_the_results": {"doubts": ["The clean slab is magnetic in r²SCAN+rVV10, which may be an artefact, and the energies there include whatever of that magnetism the metal quenches."]}, "run_times": ["search for a cluster's structures on the learned potential PET-MAD-S v1.6.0 (67 atoms): 439 s on 8 vCPUs (AMD EPYC).", "search for a cluster's structures on the learned potential PET-OMat-S v1.0.0 (67 atoms): 236 s on 8 vCPUs (AMD EPYC).", "PBEsol points of a first look at a cluster (first steps chosen on PET-MAD-S v1.6.0, corrected to them), in the DFT code, 3 runs (67 atoms): 149 to 237 s each on 8 vCPUs (AMD EPYC, Intel Xeon).", "PBEsol points of a first look at a cluster (first steps chosen on PET-OMat-S v1.0.0, corrected to them), in the DFT code, 3 runs (67 atoms): 143 to 438 s each on 8 vCPUs (AMD EPYC, Intel Xeon).", "PBEsol points that relax a cluster, with the search for lower states (first steps chosen on PET-MAD-S v1.6.0, corrected to them), in the DFT code (67 atoms): 639 s on 16 vCPUs (Intel Xeon).", "r²SCAN+rVV10 points that relax a cluster, with the search for lower states (first steps chosen on PET-MAD-S v1.6.0, corrected to them), in the DFT code (67 atoms): 813 s on 16 vCPUs (Intel Xeon).", "RPBE points that relax a cluster, with the search for lower states (first steps chosen on PET-MAD-S v1.6.0, corrected to them), in the DFT code (67 atoms): 659 s on 16 vCPUs (Intel Xeon).", "PBEsol single points of a cluster lifted off its slab, with the search for lower states, in the DFT code (3 atoms): 28 s on 8 vCPUs (AMD EPYC 9755)."]}